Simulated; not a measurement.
{"material": "P6₃/mmc BN(0001) on Pnma YAlO₃(110)", "family": "junctions of semiconductors and insulators", "design": {"substrate": "YAlO3", "film": "BN", "fit": 1}, "method": "One abrupt interface between two stoichiometric slabs in vacuum, at 0 K, with the film strained to the substrate. Indices are on the axes of each space group's standard setting. Each crystal was relaxed beforehand in r²SCAN+rVV10 in VASP. The learned potential PET-MAD ranked its faces and endings, and with D3 chose the arrangement, and but for magnetic metals and some other magnets set the film's thinning and inner displacements and each slab's far face, which DFT holds as they are. r²SCAN+rVV10 in our DFT code (PAW, 480 eV, dipole correction) relaxed up to 6 Å on each side of the interface, and the same atoms of each slab alone, for up to three pairs of endings. The values are those of the pair with the highest work of separation less the cost of its two cuts, which is the potential's less what the bare slabs gain in DFT. Band edges are those of the unstrained bulk crystals in HSE06, plus any spin–orbit shift from r²SCAN in VASP, lined up by the atoms' potentials in each slab's middle, and followed to the interface along any field there.", "check_against_measurements": {"summary": "The valence offsets were compared with published measurements on 103 pairs, whatever face was measured, and the conduction offsets on 40, many of them derived from measured gaps. They were 0.91 and 0.93 eV off (root mean square). Half of the valence offsets were within 0.38 eV, but 19 missed by over 1 eV, and the worst by 3.9 eV. Sorted afterwards, those with a face that is said to be made neutral by a partly filled plane, or with a warning of a field, did no better than predicting no change, and those with a gap of over 6 eV were about 1.2 eV off. The work and the dipole are unchecked. About a fifth of the library was added after this comparison: most of its magnets, ordered alloys and semimetals, every crystal of over 24 atoms, and those with Pr, Nd or a noble gas.", "properties": {"valence offset": {"bar": "missed, with a mean error in a change of 0.92 eV, against a bar of 0.35 and 1.76 for predicting no change", "least_change_taken_as_resolved": "0.95 eV"}, "conduction offset": {"bar": "missed, with a mean error in a change of 0.70 eV, against a bar of 0.35 and 1.42 for predicting no change", "least_change_taken_as_resolved": "0.95 eV"}}}, "warnings": ["Nothing tests how far the two crystals would react in time, or whether this interface could be grown. Other faces, endings or oxygen contents can give very different values."], "caution": "Some of these results are doubtful; see the notes after them.", "substrate": {"formula": "YAlO3", "space_group": "Pnma", "lattice_lengths_A": [5.308, 7.359, 5.168], "face": "(110)", "cells_in_the_ending": 1, "outer_planes_before_relaxing": "O₂, YO at 0.4 Å, Al₂ at 1.2 Å, YO₂ at 2.0 Å (the cut goes through a plane of YO₅, and leaves it partly filled, with O₂)", "on_the_relaxed_bare_face": "each element's outermost atom lies at a depth of 0.0 Å for O, 0.2 Å for Y and 1.1 Å for Al", "hse06_gap_eV": 7.36, "r2scan_rvv10_gap_without_spin_orbit_coupling_eV": 6.24, "spin_orbit_coupling_included": true, "bare_ionisation_energy_eV": 7.78, "bare_electron_affinity_eV": 0.42}, "film": {"formula": "BN", "space_group": "P6_3/mmc", "lattice_lengths_A": [2.502, 2.502, 6.471], "face": "(0001)", "cells_in_the_ending": 1, "outer_planes_before_relaxing": "BN, BN at 3.2 Å", "on_the_relaxed_bare_face": "each element's outermost atom lies at a depth of 0.0 Å for N and 0.0 Å for B", "note": "The lattice lengths are the unstrained crystal's, and the bare levels the strained film's.", "hse06_gap_eV": 5.52, "r2scan_rvv10_gap_without_spin_orbit_coupling_eV": 4.72, "spin_orbit_coupling_included": false, "bare_ionisation_energy_eV": 7.17, "bare_electron_affinity_eV": 1.65}, "fit": "8 cells of BN(0001) on 1 of YAlO₃(110), with [11-20] along [001], in 46.9 Å² and 186 atoms; the film is strained by +4.7% and +3.3% in the plane and +0.4% along its normal", "values": {"valence_offset_eV": 0.33, "conduction_offset_eV": -1.51, "work_of_separation_J_per_m2": 0.39, "shortest_distance_across_A": 2.67, "interface_dipole_eV": -0.28, "alignment": "straddling (type I), with the lower conduction edge in BN and the higher valence edge in BN"}, "standard_errors": {"work_of_separation_J_per_m2": 0.02, "valence_offset_eV": 0.38, "conduction_offset_eV": 0.38, "interface_dipole_eV": 0.18, "shortest_distance_across_A": 0.04}, "definitions": {"valence_offset_eV": "The film's valence edge less the substrate's.", "conduction_offset_eV": "The film's conduction edge less the substrate's.", "work_of_separation_J_per_m2": "The energy to part the interface into two relaxed slabs, with the film still strained.", "shortest_distance_across_A": "The shortest distance between an atom of the substrate and one of the film.", "interface_dipole_eV": "How far joining raises the film's levels against the substrate's, from where a common vacuum level puts them.", "standard_errors": "Rough allowances for tied endings, a field in a slab, charge in r²SCAN's bands or a semimetal's gap on the k-mesh. They aren't statistical, and leave out the method's own error."}, "search": ["the learned potential PET-MAD, with D3's dispersion, relaxed 32 placings of 2 pairs of endings, and has a work of separation of 0.34 J/m² for this one", "YAlO₃ ends, before relaxing and in one cell of its face, in O₂, YO at 0.4 Å, Al₂ at 1.2 Å, YO₂ at 2.0 Å (the cut goes through a plane of YO₅, and leaves it partly filled, with O₂)", "BN ends, before relaxing and in one cell of its face, in BN, BN at 3.2 Å"], "other_endings": ["in the same DFT with YAlO₃ ending in YO, O₂ at 0.5 Å, Al₂ at 1.3 Å, YO₂ at 2.1 Å (the cut goes through a plane of Y₂O₄, and leaves it partly filled, with YO₂), which ranks 0.01 J/m² behind: valence offset −0.44 eV, conduction offset −2.27 eV, dipole −0.65 eV and work of separation 0.43 J/m², with a bare ionisation energy of 7.38 eV for YAlO₃ and B–O nearest across (its joined cell's furthest atom, of O, moved 0.84 Å)", "another pair of endings ties with the first, in this ranking or in the potential's alone, so its values could have come first"], "bonding": "shortest distance across 2.67 Å (B–O, the film's atom first); contacts within 1.17 times their covalent radii and 0.7 Å of both atoms' shortest: B–Y 2.1 per nm² at 2.94 Å", "structure": {"cell_A": [[5.168, 0.0, 0.0], [0.0, 9.073, 0.0], [0.0, 0.0, 51.84]], "symbols": "O O Y O Al Al O Y O O O O Y O Al Al O Y O O O O Y O Al Al O Y O O O O Y O Al Al O Y O O O O Y O Al Al O Y O O O O Y O Al Al O Y O O O O Y O Al Al O Y O O O O Y O Al Al O Y O O O O Y O Al Al O Y O O B N B N B N B N B N B N B N B N B N B N B N B N B N B N B N B N B N B N B N B N B N B N B N B N B N B N B N B N B N B N B N B N B N B N B N B N B N B N B N B N B N B N B N B N B N B N B N B N", "substrate_atoms": 90, "positions_from_the_learned_potential_A": [[2.15, 6.54, 6.51], [4.31, 8.33, 6.73], [0.05, 6.35, 6.72], [4.18, 4.31, 6.75], [0.05, 3.44, 7.83], [2.79, 7.78, 7.61], [1.38, 2.34, 8.07], [0.0, 0.43, 8.4], [0.61, 4.95, 8.6], [3.74, 6.67, 8.71], [1.11, 7.57, 8.68], [2.96, 0.23, 8.72], [2.78, 4.7, 8.64], [4.06, 2.68, 8.96], [2.51, 1.8, 9.64], [0.07, 6.34, 9.76], [1.03, 0.92, 10.41], [2.52, 8.02, 10.59], [2.13, 3.39, 10.58], [4.14, 5.14, 10.78], [1.53, 6.01, 10.86], [4.73, 7.77, 10.9], [5.09, 3.11, 11.05], [3.63, 1.17, 11.15], [5.16, 0.24, 11.86], [2.58, 4.79, 11.81], [1.52, 8.41, 12.57], [0.06, 6.43, 12.72], [0.43, 1.8, 12.85], [3.65, 3.61, 12.94], [1.07, 4.4, 12.94], [3.01, 6.21, 13.03], [2.64, 1.57, 13.16], [4.1, 8.67, 13.31], [2.58, 7.76, 14.02], [0.0, 3.23, 14.02], [1.07, 6.86, 14.72], [2.52, 4.88, 14.87], [2.15, 0.25, 15.0], [4.1, 2.06, 15.09], [1.52, 2.85, 15.1], [4.74, 4.65, 15.18], [5.11, 0.02, 15.32], [3.65, 7.11, 15.47], [0.0, 6.21, 16.17], [2.58, 1.67, 16.17], [1.52, 5.31, 16.87], [0.06, 3.33, 17.02], [0.43, 7.77, 17.16], [3.65, 0.5, 17.24], [1.07, 1.29, 17.25], [3.01, 3.1, 17.34], [2.64, 7.54, 17.47], [4.1, 5.56, 17.62], [2.58, 4.66, 18.32], [0.0, 0.12, 18.32], [1.07, 3.75, 19.02], [2.52, 1.78, 19.17], [2.15, 6.22, 19.31], [4.1, 8.02, 19.4], [1.52, 8.81, 19.4], [4.74, 1.55, 19.49], [5.11, 5.99, 19.62], [3.65, 4.01, 19.77], [0.0, 3.1, 20.47], [2.58, 7.63, 20.53], [1.54, 2.18, 21.19], [0.08, 0.23, 21.29], [0.42, 4.65, 21.44], [3.63, 6.41, 21.49], [1.02, 7.28, 21.55], [3.04, 9.03, 21.76], [2.64, 4.41, 21.74], [4.13, 2.42, 21.92], [2.65, 1.54, 22.7], [5.09, 6.08, 22.58], [1.11, 0.67, 23.37], [2.4, 7.71, 23.72], [2.2, 3.12, 23.62], [4.04, 4.85, 23.64], [1.42, 5.75, 23.61], [4.57, 7.48, 23.75], [5.16, 2.94, 23.92], [3.8, 1.02, 24.28], [5.13, 8.99, 24.51], [2.37, 4.65, 24.71], [1.03, 8.14, 25.56], [5.13, 6.1, 25.68], [0.85, 4.11, 25.59], [3.0, 5.92, 25.77], [1.66, 5.14, 45.32], [2.95, 5.9, 45.33], [2.96, 5.89, 41.9], [1.67, 5.13, 41.9], [1.66, 5.14, 38.48], [2.95, 5.9, 38.48], [2.95, 5.89, 35.23], [1.66, 5.14, 35.23], [1.67, 5.13, 31.81], [2.96, 5.89, 31.81], [2.99, 5.86, 28.43], [1.7, 5.1, 28.5], [0.37, 2.87, 45.32], [1.66, 3.63, 45.33], [1.67, 3.62, 41.9], [0.38, 2.86, 41.9], [0.36, 2.87, 38.48], [1.66, 3.63, 38.48], [1.66, 3.63, 35.23], [0.37, 2.87, 35.23], [0.38, 2.86, 31.81], [1.67, 3.62, 31.82], [1.7, 3.58, 28.44], [0.41, 2.82, 28.46], [4.25, 5.14, 45.32], [0.37, 5.9, 45.33], [0.38, 5.89, 41.9], [4.25, 5.13, 41.9], [4.24, 5.14, 38.48], [0.36, 5.9, 38.48], [0.37, 5.89, 35.23], [4.24, 5.14, 35.23], [4.26, 5.13, 31.81], [0.38, 5.89, 31.81], [0.42, 5.85, 28.52], [4.29, 5.1, 28.43], [2.95, 2.87, 45.32], [4.24, 3.63, 45.33], [4.25, 3.62, 41.9], [2.96, 2.86, 41.9], [2.95, 2.87, 38.48], [4.24, 3.63, 38.48], [4.24, 3.63, 35.23], [2.95, 2.87, 35.23], [2.96, 2.86, 31.82], [4.26, 3.62, 31.81], [4.29, 3.58, 28.44], [2.99, 2.83, 28.41], [1.66, 0.6, 45.32], [2.95, 1.36, 45.33], [2.96, 1.35, 41.9], [1.67, 0.59, 41.9], [1.66, 0.6, 38.48], [2.95, 1.36, 38.48], [2.95, 1.36, 35.23], [1.66, 0.6, 35.23], [1.67, 0.59, 31.82], [2.96, 1.35, 31.82], [2.99, 1.32, 28.42], [1.7, 0.56, 28.43], [0.37, 7.41, 45.32], [1.66, 8.17, 45.33], [1.67, 8.16, 41.9], [0.38, 7.4, 41.9], [0.36, 7.41, 38.48], [1.66, 8.16, 38.48], [1.66, 8.16, 35.23], [0.37, 7.4, 35.23], [0.38, 7.4, 31.81], [1.67, 8.15, 31.81], [1.71, 8.13, 28.42], [0.41, 7.36, 28.44], [4.25, 0.6, 45.32], [0.37, 1.36, 45.33], [0.38, 1.35, 41.9], [4.25, 0.59, 41.9], [4.24, 0.6, 38.48], [0.36, 1.36, 38.48], [0.37, 1.36, 35.23], [4.24, 0.6, 35.23], [4.26, 0.59, 31.82], [0.38, 1.35, 31.82], [0.41, 1.32, 28.44], [4.29, 0.56, 28.42], [2.95, 7.41, 45.32], [4.24, 8.17, 45.33], [4.25, 8.16, 41.9], [2.96, 7.4, 41.9], [2.95, 7.41, 38.48], [4.24, 8.16, 38.48], [4.24, 8.16, 35.23], [2.95, 7.4, 35.23], [2.96, 7.4, 31.81], [4.26, 8.15, 31.81], [4.28, 8.13, 28.45], [2.99, 7.37, 28.45]], "relaxed_positions_A": [[2.15, 6.54, 6.51], [4.31, 8.33, 6.73], [0.05, 6.35, 6.72], [4.18, 4.31, 6.75], [0.05, 3.44, 7.83], [2.79, 7.78, 7.61], [1.38, 2.34, 8.07], [0.0, 0.43, 8.4], [0.61, 4.95, 8.6], [3.74, 6.67, 8.71], [1.11, 7.57, 8.68], [2.96, 0.23, 8.72], [2.78, 4.7, 8.64], [4.06, 2.68, 8.96], [2.51, 1.8, 9.64], [0.07, 6.34, 9.76], [1.03, 0.92, 10.41], [2.52, 8.02, 10.59], [2.13, 3.39, 10.58], [4.14, 5.14, 10.78], [1.53, 6.01, 10.86], [4.73, 7.77, 10.9], [5.09, 3.11, 11.05], [3.63, 1.17, 11.15], [5.16, 0.24, 11.86], [2.58, 4.79, 11.81], [1.52, 8.41, 12.57], [0.06, 6.43, 12.72], [0.43, 1.8, 12.85], [3.65, 3.61, 12.94], [1.07, 4.4, 12.94], [3.01, 6.21, 13.03], [2.64, 1.57, 13.16], [4.1, 8.67, 13.31], [2.58, 7.76, 14.02], [0.0, 3.23, 14.02], [1.07, 6.86, 14.72], [2.52, 4.88, 14.87], [2.15, 0.25, 15.0], [4.1, 2.06, 15.09], [1.52, 2.85, 15.1], [4.74, 4.65, 15.18], [5.11, 0.02, 15.32], [3.65, 7.11, 15.47], [0.0, 6.21, 16.17], [2.58, 1.67, 16.17], [1.52, 5.31, 16.87], [0.06, 3.33, 17.02], [0.43, 7.77, 17.16], [3.65, 0.5, 17.24], [1.07, 1.29, 17.25], [3.01, 3.1, 17.34], [2.64, 7.54, 17.47], [4.1, 5.56, 17.62], [2.58, 4.66, 18.32], [0.0, 0.12, 18.32], [1.07, 3.75, 19.02], [2.52, 1.78, 19.17], [2.15, 6.22, 19.31], [4.1, 8.02, 19.4], [1.52, 8.81, 19.4], [4.74, 1.55, 19.49], [5.11, 5.99, 19.62], [3.65, 4.01, 19.77], [0.0, 3.1, 20.48], [2.58, 7.63, 20.52], [1.54, 2.19, 21.19], [0.07, 0.23, 21.29], [0.42, 4.64, 21.45], [3.63, 6.42, 21.49], [1.02, 7.28, 21.56], [3.04, 9.03, 21.76], [2.64, 4.41, 21.74], [4.13, 2.42, 21.93], [2.65, 1.54, 22.7], [5.09, 6.08, 22.59], [1.11, 0.67, 23.37], [2.4, 7.72, 23.7], [2.21, 3.12, 23.62], [4.04, 4.85, 23.66], [1.43, 5.75, 23.62], [4.57, 7.48, 23.75], [5.16, 2.93, 23.93], [3.8, 1.01, 24.27], [5.13, 8.98, 24.5], [2.38, 4.65, 24.71], [1.01, 8.13, 25.57], [5.14, 6.08, 25.67], [0.86, 4.1, 25.59], [3.0, 5.91, 25.79], [1.68, 5.11, 45.1], [2.97, 5.87, 45.1], [2.98, 5.86, 41.67], [1.68, 5.1, 41.67], [1.67, 5.11, 38.26], [2.96, 5.87, 38.26], [2.97, 5.87, 35.01], [1.67, 5.11, 35.01], [1.67, 5.12, 31.75], [2.96, 5.87, 31.76], [2.99, 5.86, 28.46], [1.71, 5.09, 28.52], [0.39, 2.85, 45.1], [1.68, 3.6, 45.1], [1.68, 3.59, 41.67], [0.39, 2.84, 41.67], [0.38, 2.85, 38.26], [1.67, 3.6, 38.26], [1.67, 3.6, 35.01], [0.38, 2.84, 35.01], [0.38, 2.85, 31.76], [1.67, 3.61, 31.76], [1.7, 3.58, 28.47], [0.41, 2.82, 28.49], [4.26, 5.11, 45.1], [0.38, 5.87, 45.1], [0.39, 5.86, 41.67], [4.27, 5.1, 41.67], [4.26, 5.11, 38.26], [0.38, 5.87, 38.26], [0.38, 5.87, 35.01], [4.26, 5.11, 35.01], [4.25, 5.12, 31.75], [0.38, 5.88, 31.75], [0.42, 5.84, 28.56], [4.3, 5.09, 28.48], [2.97, 2.85, 45.1], [4.26, 3.6, 45.1], [4.27, 3.59, 41.67], [2.98, 2.84, 41.67], [2.96, 2.85, 38.26], [4.26, 3.6, 38.26], [4.26, 3.6, 35.01], [2.97, 2.84, 35.01], [2.96, 2.85, 31.76], [4.26, 3.61, 31.76], [4.29, 3.57, 28.47], [3.0, 2.82, 28.45], [1.68, 0.58, 45.1], [2.97, 1.34, 45.1], [2.98, 1.33, 41.67], [1.68, 0.57, 41.67], [1.67, 0.58, 38.26], [2.96, 1.33, 38.26], [2.97, 1.33, 35.01], [1.67, 0.57, 35.01], [1.67, 0.58, 31.75], [2.96, 1.34, 31.75], [3.0, 1.31, 28.47], [1.71, 0.55, 28.47], [0.39, 7.38, 45.1], [1.68, 8.14, 45.1], [1.68, 8.13, 41.67], [0.39, 7.37, 41.67], [0.38, 7.38, 38.26], [1.67, 8.14, 38.26], [1.67, 8.14, 35.01], [0.38, 7.38, 35.01], [0.38, 7.39, 31.76], [1.67, 8.14, 31.76], [1.71, 8.12, 28.45], [0.41, 7.35, 28.48], [4.26, 0.58, 45.1], [0.38, 1.34, 45.1], [0.39, 1.33, 41.67], [4.27, 0.57, 41.67], [4.26, 0.58, 38.26], [0.38, 1.33, 38.26], [0.38, 1.33, 35.01], [4.26, 0.57, 35.01], [4.26, 0.58, 31.75], [0.38, 1.34, 31.76], [0.42, 1.31, 28.47], [4.29, 0.55, 28.46], [2.97, 7.38, 45.1], [4.26, 8.14, 45.1], [4.27, 8.13, 41.67], [2.98, 7.37, 41.67], [2.96, 7.38, 38.26], [4.26, 8.14, 38.26], [4.26, 8.14, 35.01], [2.97, 7.38, 35.01], [2.96, 7.39, 31.76], [4.26, 8.14, 31.75], [4.28, 8.12, 28.48], [3.0, 7.37, 28.48]], "largest_force_eV_per_A": 0.131}, "notes_on_the_results": {"warnings": ["YAlO₃'s bare levels, and so the dipole, are those of its partly filled plane, and may be far from a real surface's. So may the line-up, where the crystals hardly bond.", "In the slab of BN, the elements' potentials have shifted from the bulk's by amounts that differ by 0.37 eV, and their mean places its edges."]}, "run_times": ["structure search with the learned potential PET-MAD and D3 (186 atoms): 574 s on 16 vCPUs (AMD EPYC).", "r²SCAN+rVV10 potentials and edges of a bulk crystal in our DFT code, 2 runs (4 to 20 atoms): 3 to 11 s each on 16 vCPUs (AMD EPYC).", "HSE06 band edges of a bulk crystal in our DFT code, 2 runs (4 to 20 atoms): 4 to 8 s each on 16 vCPUs (AMD EPYC).", "r²SCAN+rVV10 relaxation of a slab in our DFT code, 5 runs (90 to 186 atoms): 33 to 849 s each on 16 vCPUs (Intel Xeon).", "r²SCAN+rVV10 single point of a slab in our DFT code, 5 runs (90 to 186 atoms): 58 to 203 s each on 16 vCPUs (AMD EPYC, Intel Xeon)."]}